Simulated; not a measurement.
{"property": "local vibrational modes of a defect", "host": "silicon", "formula": "Si", "defect": "Zn on a site of Si paired with an interstitial H", "symbol": "Zn_Si–H_i", "charge": "0", "space_group_of_the_host": "Fd-3m", "series": ["Local modes of an interstitial H paired with another defect, in silicon", "Local modes of Zn_Si–H_i in silicon, by charge", "Local modes of Zn_Si–H_i(0) across hosts"], "method": "Every value is calculated by DFT, and not measured, in the plane-wave PAW program VASP 6.6.1, and is in the meta-GGA r²SCAN unless it's under another method's name. The cell has 216 sites, on the lattice of r²SCAN in our DFT code, with one mean-value k-point, a cutoff of 500 eV and the PAW files H_GW, Si and Zn_GW. Each run began with a rough one in PBEsol. The form and spin that it starts from were the lowest at this charge in HSE06, in a search of many sites, shapes and spins in our DFT code, on an earlier build, in which this charge is stable for some Fermi levels. That leaves out states whose carrier spreads into the host's bands. Such a search misses a lower form in about 4% of cases. r²SCAN relaxed that start, and moved the light atom (H#1) by ±0.02 Å along three axes. The other force constants began as the perfect supercell's in r²SCAN, with guessed springs for new bonds. Those that a local mode needs were then calculated, by further moves along it, until at least 95% of it lay along calculated moves. That analysis is by our own code. To compare methods, r²SCAN, the screened hybrid HSE06 and the GGAs PBEsol and RPBE were each set to relax the defect in a cell of 64 sites with one k-point, and to move it there along the highest of those modes, up to three (only the highest of a degenerate set), allowing for a small change in their shape. All keep that one lattice. Each method's own would change its values. A stretch's anharmonic levels solve Schrödinger's equation on r²SCAN's curve along that mode alone. That leaves out its coupling to bends, rotation and the neighbours' own motion, which matters most for H between two atoms or in a strong hydrogen bond. There is no dispersion term, spin–orbit coupling, temperature or zero-point expansion of the lattice.", "lab_check": "For modes of H, r²SCAN passed a check against 43 measured lines, mostly stretches, in Si, Ge, III–V and II–VI compounds and oxides. Taking the anharmonic fundamental where one is given, it was 3.3% off on average and 12% at worst, and its changes between defects in one host were 15% off, with the right sign in all 61 that were over 3%. Ten of those stretches have only a harmonic value, which was 5% too high on average. With the same anharmonic shifts, HSE06 was about 4% off (mostly too high), PBEsol 6% (mostly too low) and RPBE 3%. Over both H and heavier atoms, 45 isotope shifts were 4.6% off. Most of the measured lines were read in abstracts, reviews and tables, and no mode in a gap of the host's bands was among them.", "known_error": "In four defects in silicon, a 2×2×2 k-mesh changed the local modes in this cell by at most 1.3%. But it changed the two of H beside Pt by 6% and 25%, and H beside Ag didn't converge on it, so a defect with a deep level and a soft bond can be much further off. Harder PAW files at 950 eV changed 115 defects' modes by 0.5% on average and 7% at most. Moving every atom changed three defects' by at most 0.2%. A mode near a band's edge can count as local in one cell and not in another, and one can be missed if it's weakly localised, above all in a gap, or if it lies mostly on a displaced neighbour. Under 1,000 cm⁻¹ HSE06's values, which come from its forces, are now and then rough. ", "definitions": "A local mode here lies outside the perfect crystal's phonon bands (over 1% above their top, or in a gap and 2.5% clear of them), and has at least 30% of its kinetic energy on the light atoms and their neighbours. The defect's other atoms may have modes of their own, which are given apart, and only where they were calculated and lie over 2% above the bands. The point group is that of the atoms within about 3 Å of the defect, to 0.05 Å. Modes that it makes degenerate are given as one, at their mean, since the cell's shape and its k-points can split them, and can lower the point group too. Wavenumbers are harmonic unless they're called anharmonic, and are for each element's commonest isotope. Whether a mode shows in infrared absorption or Raman scattering isn't calculated. A light atom's force constants and own wavenumbers are with every other atom held, along its three principal axes, and aren't lines of a spectrum. Its quartiles are those of the wavenumbers among which its kinetic energy along that axis is shared once all atoms move. Inside the host's bands these are rough, since they rest mostly on the perfect crystal's force constants, and are no sharp lines. A small v is a vacancy.", "notes": ["In r²SCAN an empty level lies only 0.24 eV above a filled one of the same spin, which can soften its modes too much.", "PBEsol has no value for a mode that may mix strongly with others in that method, or that it found unstable."], "structure_in_r²SCAN": {"shape": "One H lies between the sites, with 1 Si at 1.49 Å and 1 Zn at 1.72 Å. One Zn lies 0.49 Å from a 4-fold site of Si, with 1 H at 1.72 Å and 3 Si at 2.32 to 2.35 Å. Those two atoms are 1.72 Å apart.", "point_group": "C1, but within 0.15 Å of Cs", "atoms_Å": {"H#1": "0.000 0.000 0.000", "Si#2": "-0.933 -0.984 -0.613", "Zn#3": "0.890 0.823 1.218", "Si#4": "-2.148 -2.205 0.965"}, "largest_force_left_eV/Å": 0.008}, "electrons_in_r²SCAN": {"net_spin_μB": 1, "moments_in_the_atoms'_spheres_μB": {"Zn#3": 0.06}, "least_gap_within_one_spin_at_the_k_point_eV": 0.24, "energies_of_other_net_spins_above_it_unrelaxed_with_64_sites_and_one_k_point_eV": {"3 μB": 1.35}}, "top_of_the_host's_phonon_bands_in_r²SCAN": "519 cm⁻¹, from the force constants of a perfect cell of 216 sites.", "local_modes": [{"r²SCAN_wavenumber_cm⁻¹": 2285, "degeneracy": 1, "lies": "340% above the host's phonon bands", "motion": "It mainly stretches Si#2–H#1.", "shares_of_its_kinetic_energy": {"H#1": 0.98, "Si#2": 0.02}, "moves_for_a_longest_of_1": {"H#1": "0.60 0.61 0.51"}, "changes_of_bonds_with_those_moves": {"H#1–Si#2": 1.02, "H#1–Zn#3": -0.97}, "direction_of_H#1's_move": "4° from a ⟨111⟩ direction", "isotopes_in_r²SCAN": [{"change": "D in place of H at H#1", "wavenumber_cm⁻¹": 1634, "shift_cm⁻¹": -651.6, "ratio_of_H's_to_D's": 1.399}, {"change": "³⁰Si in place of ²⁸Si at Si#2", "wavenumber_cm⁻¹": 2284, "shift_cm⁻¹": -1.6}], "anharmonic_in_r²SCAN": {"fundamental_cm⁻¹": "not given, as the stretch pulls on the neighbours too hard for one coordinate to describe it, which makes its harmonic value rough too", "change_in_Si#2–H#1_in_Å_and_energy_in_eV": ["-0.311 1.401", "-0.156 0.278", "0.000 0.000", "0.156 0.201", "0.311 0.761", "0.467 1.759"]}, "by_method_with_64_sites_and_one_k_point_cm⁻¹": {"r²SCAN": 2220, "HSE06": 2241, "PBEsol": 1873, "RPBE": 2081}, "methods'_range_as_%_of_their_mean": 17.5}, {"r²SCAN_wavenumber_cm⁻¹": 554, "degeneracy": 1, "lies": "7% above the host's phonon bands", "motion": "H#1 moves across its bonds to Si#2 and Zn#3: a bend, or wag.", "shares_of_its_kinetic_energy": {"H#1": 0.52, "Si#2": 0.22, "Si#4": 0.08, "Zn#3": 0.02}, "moves_for_a_longest_of_1": {"H#1": "0.18 0.45 -0.87", "Si#2": "-0.08 -0.09 0.03", "Si#4": "0.01 0.00 -0.07"}, "changes_of_bonds_with_those_moves": {"H#1–Si#2": 0.14, "H#1–Zn#3": 0.34}, "direction_of_H#1's_move": "20° from a ⟨110⟩ direction", "isotopes_in_r²SCAN": [{"change": "D in place of H at H#1", "no_value": "It then mixes with other modes, or no longer counts as local."}, {"change": "³⁰Si in place of ²⁸Si at Si#2", "wavenumber_cm⁻¹": 550, "shift_cm⁻¹": -3.8}], "note": "In a cell of 64 sites with one k-point it changed its shape, or by over 6%, so its value is less sure, and the methods aren't compared on it."}], "light_atoms_in_r²SCAN": [{"atom": "H#1", "neighbours_Å": {"Si#2": 1.489, "Zn#3": 1.718}, "angle_between_them_°": 159, "principal_axes": [{"axis": "-0.60 -0.61 -0.51", "force_constant_eV/Å²": 19.0, "own_wavenumber_cm⁻¹": 2262, "quartiles_cm⁻¹": [2290, 2290, 2290]}, {"axis": "-0.20 -0.51 0.84", "force_constant_eV/Å²": 0.82, "own_wavenumber_cm⁻¹": 471, "quartiles_cm⁻¹": [390, 550, 550]}, {"axis": "-0.77 0.61 0.18", "force_constant_eV/Å²": 0.42, "own_wavenumber_cm⁻¹": 335, "quartiles_cm⁻¹": [280, 330, 380]}], "harmonic_zero_point_energy_saved_by_D_meV": 54}], "bonds_by_method_with_64_sites_and_one_k_point_Å": {"H#1–Si#2": {"r²SCAN": 1.497, "HSE06": 1.495, "PBEsol": 1.556, "RPBE": 1.516}}, "host_crystal": {"primitive_cell_Å": ["0.0000 2.7221 -2.7221", "-2.7221 -2.7221 0.0000", "0.0000 2.7221 2.7221"], "supercell_matrices": {"216 sites": [[-3, -6, -3], [-3, 0, 3], [-3, 0, -3]], "64 sites": [[-2, -4, -2], [-2, 0, 2], [-2, 0, -2]]}}, "run_times": ["r²SCAN relaxation, force constants and local modes, in VASP, in the main cell (217 atoms): 18,072 s on 32 vCPUs (AMD EPYC).", "r²SCAN relaxation and displacements, in VASP, in the small cell (65 atoms): 1,034 s on 16 vCPUs (AMD EPYC).", "HSE06 relaxation and displacements, in VASP, in the small cell (65 atoms): 1,020 s on 32 vCPUs (AMD EPYC).", "PBEsol relaxation and displacements, in VASP, in the small cell (65 atoms): 330 s on 16 vCPUs (AMD EPYC).", "RPBE relaxation and displacements, in VASP, in the small cell (65 atoms): 457 s on 16 vCPUs (AMD EPYC).", "r²SCAN single point at another spin, in VASP, in the small cell (65 atoms): 64 s on 16 vCPUs (AMD EPYC)."]}